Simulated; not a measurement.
{"series": "Diffusion of V along interfaces of Rh (fcc)", "what_changes": "the liner or cap", "about": "These values are gathered from the members' own records, and the series may have further members that aren't given here. A pair of members is compared in the methods that have both. The methods disagree on it if two put it in opposite orders, each by more than any stated margin, and it's otherwise too close to tell if one is within that margin. Signs are counted likewise. A percentage is null where the mean size is within the margin. Agreement between methods doesn't show that they're right.", "quantities": [{"quantity": "activation energy in the easiest direction, in eV", "methods_and_checks": ["r²SCAN forms and saddles in the DFT code, from a learned potential's search, with the other methods as single points on those structures, scaled to their own lattices. They're at 0 K, with one defect in a small periodic cell. Each activation energy counts from the lowest state in its own cell, so an interface that binds the mover can have a higher one than the crystal and still carry more. H, B, C, N and O were made to travel only as interstitials. Guests weren't tried inside the liner or cap. This sort missed its lab check, of activation energies along wires' interfaces. Differences between liners or caps were off by 0.39 eV, or 128% of their measured size. Real liners and caps are often amorphous, and ours are crystals."], "members": [{"member": "coincidence interface of Rh(111) with O-terminated α-quartz SiO2(0001)", "note": "For V as an interstitial, or on a site beside an interstitial Rh atom, at the interface: at its highest point in either direction the two sides have sheared by 0.5 Å, which one defect couldn't do to a wide interface, so that barrier may depend on the cell's width. For V as an interstitial, or on a site beside an interstitial Rh atom, at the interface: the host can rebuild around it into a structure that is 0.12 eV lower in r²SCAN, at the relaxations' settings. That was set aside, so its forms here are only metastable, and a route through rebuilt ones might have a lower top.", "r²SCAN": 2.67, "PBEsol": 2.93, "RPBE": 2.96}, {"member": "coincidence interface of Rh(111) with Ti-terminated TiN(111)", "note": "For V in place of Rh, with one Rh vacancy, at the interface: the host can rebuild around it into a structure that is 0.73 eV lower in r²SCAN, at the relaxations' settings. That was set aside, so its forms here are only metastable, and a route through rebuilt ones might have a lower top.", "r²SCAN": 3.12, "PBEsol": 3.51, "RPBE": 2.91}, {"member": "coincidence interface of Rh(111) with β-Si3N4(0001)", "r²SCAN": 2.61, "PBEsol": 2.85, "RPBE": 2.62}], "agreement": {"margin": 0.05, "all methods": {"on_each_member's_sign": {"agree": 3, "disagree": 0}, "on_each_pair's_order": {"agree": 2, "disagree": 0, "too_close_to_tell": 1}}, "PBEsol against r²SCAN": {"on_each_member's_sign": {"agree": 3, "disagree": 0}, "on_each_pair's_order": {"agree": 3, "disagree": 0}, "mean_difference": 0.297, "mean_absolute_difference_as_percent_of_the_mean_size": 10.6, "mean_absolute_difference_in_changes_between_members_as_percent_of_their_mean_size": 29.4}, "RPBE against r²SCAN": {"on_each_member's_sign": {"agree": 3, "disagree": 0}, "on_each_pair's_order": {"agree": 2, "disagree": 0, "too_close_to_tell": 1}, "mean_difference": 0.03, "mean_absolute_difference_as_percent_of_the_mean_size": 6.1, "mean_absolute_difference_in_changes_between_members_as_percent_of_their_mean_size": 98.0}}}, {"quantity": "segregation energy of the lowest state, in eV (negative where it's bound)", "methods_and_checks": ["r²SCAN forms and saddles in the DFT code, from a learned potential's search, with the other methods as single points on those structures, scaled to their own lattices. They're at 0 K, with one defect in a small periodic cell. Each activation energy counts from the lowest state in its own cell, so an interface that binds the mover can have a higher one than the crystal and still carry more. H, B, C, N and O were made to travel only as interstitials. Guests weren't tried inside the liner or cap. This sort missed its lab check, of activation energies along wires' interfaces. Differences between liners or caps were off by 0.39 eV, or 128% of their measured size. Real liners and caps are often amorphous, and ours are crystals."], "members": [{"member": "coincidence interface of Rh(111) with O-terminated α-quartz SiO2(0001)", "note": "For V as an interstitial, or on a site beside an interstitial Rh atom, at the interface: at its highest point in either direction the two sides have sheared by 0.5 Å, which one defect couldn't do to a wide interface, so that barrier may depend on the cell's width. For V as an interstitial, or on a site beside an interstitial Rh atom, at the interface: the host can rebuild around it into a structure that is 0.12 eV lower in r²SCAN, at the relaxations' settings. That was set aside, so its forms here are only metastable, and a route through rebuilt ones might have a lower top.", "r²SCAN": -2.33, "PBEsol": -2.2, "RPBE": -2.5}, {"member": "coincidence interface of Rh(111) with Ti-terminated TiN(111)", "note": "For V in place of Rh, with one Rh vacancy, at the interface: the host can rebuild around it into a structure that is 0.73 eV lower in r²SCAN, at the relaxations' settings. That was set aside, so its forms here are only metastable, and a route through rebuilt ones might have a lower top.", "r²SCAN": 0.23, "PBEsol": 0.17, "RPBE": 0.18}, {"member": "coincidence interface of Rh(111) with β-Si3N4(0001)", "r²SCAN": -0.27, "PBEsol": -0.28, "RPBE": -0.27}], "agreement": {"margin": 0.05, "all methods": {"on_each_member's_sign": {"agree": 3, "disagree": 0}, "on_each_pair's_order": {"agree": 3, "disagree": 0}}, "PBEsol against r²SCAN": {"on_each_member's_sign": {"agree": 3, "disagree": 0}, "on_each_pair's_order": {"agree": 3, "disagree": 0}, "mean_difference": 0.02, "mean_absolute_difference_as_percent_of_the_mean_size": 7.1, "mean_absolute_difference_in_changes_between_members_as_percent_of_their_mean_size": 7.4}, "RPBE against r²SCAN": {"on_each_member's_sign": {"agree": 3, "disagree": 0}, "on_each_pair's_order": {"agree": 3, "disagree": 0}, "mean_difference": -0.0733, "mean_absolute_difference_as_percent_of_the_mean_size": 7.8, "mean_absolute_difference_in_changes_between_members_as_percent_of_their_mean_size": 6.6}}}, {"quantity": "activation energy in the easiest direction less the perfect crystal's, in eV", "methods_and_checks": ["r²SCAN forms and saddles in the DFT code, from a learned potential's search, with the other methods as single points on those structures, scaled to their own lattices. They're at 0 K, with one defect in a small periodic cell. Each activation energy counts from the lowest state in its own cell, so an interface that binds the mover can have a higher one than the crystal and still carry more. H, B, C, N and O were made to travel only as interstitials. Guests weren't tried inside the liner or cap. This sort missed its lab check, of activation energies along wires' interfaces. Differences between liners or caps were off by 0.39 eV, or 128% of their measured size. Real liners and caps are often amorphous, and ours are crystals."], "members": [{"member": "coincidence interface of Rh(111) with O-terminated α-quartz SiO2(0001)", "note": "For V as an interstitial, or on a site beside an interstitial Rh atom, at the interface: at its highest point in either direction the two sides have sheared by 0.5 Å, which one defect couldn't do to a wide interface, so that barrier may depend on the cell's width. For V as an interstitial, or on a site beside an interstitial Rh atom, at the interface: the host can rebuild around it into a structure that is 0.12 eV lower in r²SCAN, at the relaxations' settings. That was set aside, so its forms here are only metastable, and a route through rebuilt ones might have a lower top.", "r²SCAN": -0.86, "PBEsol": -0.99, "RPBE": -0.33}, {"member": "coincidence interface of Rh(111) with Ti-terminated TiN(111)", "note": "For V in place of Rh, with one Rh vacancy, at the interface: the host can rebuild around it into a structure that is 0.73 eV lower in r²SCAN, at the relaxations' settings. That was set aside, so its forms here are only metastable, and a route through rebuilt ones might have a lower top.", "r²SCAN": -0.41, "PBEsol": -0.4, "RPBE": -0.38}, {"member": "coincidence interface of Rh(111) with β-Si3N4(0001)", "r²SCAN": -0.92, "PBEsol": -1.06, "RPBE": -0.67}], "agreement": {"margin": 0.05, "all methods": {"on_each_member's_sign": {"agree": 3, "disagree": 0}, "on_each_pair's_order": {"agree": 2, "disagree": 0, "too_close_to_tell": 1}}, "PBEsol against r²SCAN": {"on_each_member's_sign": {"agree": 3, "disagree": 0}, "on_each_pair's_order": {"agree": 3, "disagree": 0}, "mean_difference": -0.0867, "mean_absolute_difference_as_percent_of_the_mean_size": 12.8, "mean_absolute_difference_in_changes_between_members_as_percent_of_their_mean_size": 29.4}, "RPBE against r²SCAN": {"on_each_member's_sign": {"agree": 3, "disagree": 0}, "on_each_pair's_order": {"agree": 2, "disagree": 0, "too_close_to_tell": 1}, "mean_difference": 0.27, "mean_absolute_difference_as_percent_of_the_mean_size": 37.0, "mean_absolute_difference_in_changes_between_members_as_percent_of_their_mean_size": 98.0}}}, {"quantity": "activation energy of that mover's dilute flux in the easiest direction less the perfect crystal's, in eV (with the segregation energy counted)", "methods_and_checks": ["r²SCAN forms and saddles in the DFT code, from a learned potential's search, with the other methods as single points on those structures, scaled to their own lattices. They're at 0 K, with one defect in a small periodic cell. Each activation energy counts from the lowest state in its own cell, so an interface that binds the mover can have a higher one than the crystal and still carry more. H, B, C, N and O were made to travel only as interstitials. Guests weren't tried inside the liner or cap. This sort missed its lab check, of activation energies along wires' interfaces. Differences between liners or caps were off by 0.39 eV, or 128% of their measured size. Real liners and caps are often amorphous, and ours are crystals."], "members": [{"member": "coincidence interface of Rh(111) with O-terminated α-quartz SiO2(0001)", "note": "For V as an interstitial, or on a site beside an interstitial Rh atom, at the interface: at its highest point in either direction the two sides have sheared by 0.5 Å, which one defect couldn't do to a wide interface, so that barrier may depend on the cell's width. For V as an interstitial, or on a site beside an interstitial Rh atom, at the interface: the host can rebuild around it into a structure that is 0.12 eV lower in r²SCAN, at the relaxations' settings. That was set aside, so its forms here are only metastable, and a route through rebuilt ones might have a lower top.", "r²SCAN": -3.19, "PBEsol": -3.18, "RPBE": -2.83}, {"member": "coincidence interface of Rh(111) with Ti-terminated TiN(111)", "note": "For V in place of Rh, with one Rh vacancy, at the interface: the host can rebuild around it into a structure that is 0.73 eV lower in r²SCAN, at the relaxations' settings. That was set aside, so its forms here are only metastable, and a route through rebuilt ones might have a lower top.", "r²SCAN": -0.19, "PBEsol": -0.23, "RPBE": -0.19}, {"member": "coincidence interface of Rh(111) with β-Si3N4(0001)", "r²SCAN": -1.19, "PBEsol": -1.34, "RPBE": -0.93}], "agreement": {"margin": 0.05, "all methods": {"on_each_member's_sign": {"agree": 3, "disagree": 0}, "on_each_pair's_order": {"agree": 3, "disagree": 0}}, "PBEsol against r²SCAN": {"on_each_member's_sign": {"agree": 3, "disagree": 0}, "on_each_pair's_order": {"agree": 3, "disagree": 0}, "mean_difference": -0.06, "mean_absolute_difference_as_percent_of_the_mean_size": 4.4, "mean_absolute_difference_in_changes_between_members_as_percent_of_their_mean_size": 5.3}, "RPBE against r²SCAN": {"on_each_member's_sign": {"agree": 3, "disagree": 0}, "on_each_pair's_order": {"agree": 3, "disagree": 0}, "mean_difference": 0.207, "mean_absolute_difference_as_percent_of_the_mean_size": 13.6, "mean_absolute_difference_in_changes_between_members_as_percent_of_their_mean_size": 12.0}}}]}